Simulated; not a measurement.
{"property": "segregation of a dopant, solute or vacancy to a planar fault", "host": "RuAl", "host_structure": "B2", "fault": "top of the slip by [0 0 1] on (1 1 0)", "guest": "Mg on a site of Ru", "series": ["Guests on sites of Ru at the top of the slip by [0 0 1] on (1 1 0) in B2 RuAl"], "definition": "A segregation energy is that of the cell with the guest at a site, less that with it at the reference, 9.5 Å from the fault's middle. A negative one means that the fault binds the guest. The crystal has slipped by 0.50 of the vector, where its energy is highest, so a negative one lowers the barrier to slip.", "method": "r²SCAN, with plane waves and PAW, in a fixed periodic cell of 120 sites, in which the faults lie 21 Å apart and the guest 8.4 Å from its images. The learned potential PET-MAD, which knows no charge, relaxed 15 starts, with the guest or its neighbours pushed off each site. r²SCAN relaxed every atom, from each ideal site, keeping each start's symmetry, with each atomic plane's centre held sideways. The plane waves faded out smoothly about a cutoff of 450 eV, with Gaussian smearing of 0.2 eV, and energies are taken to zero width. It was relaxed on 3×3×1 k-points, and its energy is on 9×8×3. The DFT code's search for lower electronic states ran on each final structure, on the coarser mesh, and included magnetic ones. PBEsol and RPBE repeated the main sites as single points on r²SCAN's structures, at 360 and 360 eV. The structures were scaled by 0.998 for PBEsol and 1.013 for RPBE, which brings the pure host to that functional's own volume. There is no spin–orbit coupling, and no vibration or temperature. Neighbours are listed out to 3.15 Å, or to 1.22 times the nearest one's distance if that is more.", "known_errors": "These segregation energies haven't been checked against measurements. Wider or longer cells, or denser k-meshes, moved the energies of ten substitutional solutes in nonmagnetic elemental metals by 0.005 eV (5%) on average, and at most by 0.02. Larger cells weren't tried in compounds. A search with three times the starts and no symmetry changed one of 13 cases drawn at random, none of them an interstitial, by over 0.01 eV. That was Ni in TiN, by 0.06, which can leave its site in several directions. A metal's expansion is an estimate, corrected by the finer mesh's stress and a guessed stiffness, and can differ by 0.05 Å from its relaxed structure's.", "doubts": ["Some of these results are doubtful; see the notes after them."], "segregation_energy_on_the_site_nearest_the_fault's_middle_eV": {"r2SCAN": -0.192, "PBEsol": -0.421, "RPBE": -0.334}, "agreement": "The methods agree on the sign. They span 0.229, or 73% of their mean size.", "sites": [{"height_ang": -0.91, "segregation_energy_eV": {"r2SCAN": -0.192, "PBEsol": -0.421, "RPBE": -0.334}, "r2SCAN": {"without_the_guest": {"neighbours_ang": "1 Al at 2.441, 4 Al at 2.602, 2 Al at 2.675, 2 Ru at 2.983, 2 Ru at 3.102", "bader_charge_e": -1.7, "moment_muB": 0.39}, "neighbours_ang": "1 Al at 2.563, 4 Al at 2.735, 2 Al at 2.801, 2 Ru at 2.980, 2 Ru at 3.062", "move_off_the_site_ang": 0.02, "bader_charge_e": 1.58, "moment_muB": -0.0, "segregation_on_the_coarser_mesh_eV": -0.136}}, {"height_ang": -3.19, "segregation_energy_eV": {"r2SCAN": 0.448, "PBEsol": 0.312, "RPBE": 0.336}, "r2SCAN": {"without_the_guest": {"neighbours_ang": "2 Al at 2.470, 6 Al at 2.583, 2 Ru at 2.954, 2 Ru at 2.983, 2 Ru at 3.102", "bader_charge_e": -2.39, "moment_muB": 0.03}, "neighbours_ang": "2 Al at 2.648, 2 Al at 2.696, 4 Al at 2.707, 2 Ru at 2.825, 1 Ru at 2.907, 1 Ru at 2.912, 2 Ru at 3.114", "move_off_the_site_ang": 0.08, "bader_charge_e": 1.57, "moment_muB": -0.0, "segregation_on_the_coarser_mesh_eV": 0.448}}, {"height_ang": -5.26, "segregation_energy_eV": {"r2SCAN": -0.029}, "r2SCAN": {"without_the_guest": {"neighbours_ang": "6 Al at 2.585, 2 Al at 2.595, 2 Ru at 2.954, 2 Ru at 2.983, 2 Ru at 3.007", "bader_charge_e": -2.11, "moment_muB": -0.01}, "neighbours_ang": "4 Al at 2.734, 2 Al at 2.750, 2 Al at 2.755, 2 Ru at 2.876, 2 Ru at 2.884, 2 Ru at 2.944", "move_off_the_site_ang": 0.0, "bader_charge_e": 1.58, "moment_muB": 0.01, "segregation_on_the_coarser_mesh_eV": -0.039}}, {"height_ang": -7.4, "segregation_energy_eV": {"r2SCAN": -0.01}, "r2SCAN": {"without_the_guest": {"neighbours_ang": "4 Al at 2.580, 4 Al at 2.584, 2 Ru at 2.969, 2 Ru at 2.983, 2 Ru at 3.007", "bader_charge_e": -2.14, "moment_muB": -0.01}, "neighbours_ang": "7 Al at 2.732, 1 Al at 2.737, 2 Ru at 2.882, 2 Ru at 2.899, 2 Ru at 2.943", "move_off_the_site_ang": 0.01, "bader_charge_e": 1.57, "moment_muB": 0.0, "segregation_on_the_coarser_mesh_eV": -0.038}}, {"height_ang": -9.49, "role": "the reference", "stands_at_eV": 0.0, "r2SCAN": {"without_the_guest": {"neighbours_ang": "6 Al at 2.583, 2 Al at 2.592, 2 Ru at 2.969, 2 Ru at 2.983, 2 Ru at 2.992", "bader_charge_e": -2.1, "moment_muB": 0.01}, "neighbours_ang": "4 Al at 2.727, 2 Al at 2.736, 2 Al at 2.742, 2 Ru at 2.889, 2 Ru at 2.896, 2 Ru at 2.937", "move_off_the_site_ang": 0.01, "bader_charge_e": 1.57, "moment_muB": 0.0}}], "clean_fault_r2SCAN": {"energy_mJ_per_m2": 1130, "expansion_along_the_normal_ang": 0.31, "volume_for_each_site_ang3": 13.47}, "perfect_crystal_r2SCAN": {"space_group": "Pm-3m (221)", "unstrained_cell_to_which_the_indices_refer": {"a_ang": 2.983, "b_ang": 2.983, "c_ang": 2.983, "alpha": 90.0, "beta": 90.0, "gamma": 90.0}, "bulk_modulus_at_fixed_shape_and_sites_GPa": 220}, "structures_r2SCAN": {"about": "The atoms are those nearest the guest, in Å from it, with z along the fault's normal.", "cell_ang": [[0.0, 8.438, 0.0], [-8.95, 0.0, 0.0], [-1.492, 0.0, 21.407]], "at_a_height_of_-0.91_ang": ["Mg 0.000 0.000 0.000", "Al -0.004 0.000 2.563", "Al 1.576 -2.210 -0.319", "Al 1.576 2.210 -0.319", "Al -1.580 -2.210 -0.320", "Al -1.580 2.210 -0.320", "Al 1.570 0.000 -2.317", "Al -1.573 0.000 -2.320", "Ru 2.979 0.000 -0.019", "Ru -2.981 0.000 -0.024", "Ru -0.002 -2.074 -2.252", "Ru -0.002 2.074 -2.252", "Ru -1.522 -2.096 2.136", "Ru -1.522 2.096 2.136", "Ru 1.522 -2.098 2.140", "Ru 1.522 2.098 2.140", "Al 2.988 0.000 2.431", "Al -2.993 0.000 2.428", "Ru -0.003 4.219 -0.017", "Ru 2.982 -2.113 -2.310", "Ru 2.982 2.113 -2.310", "Ru -2.985 -2.114 -2.313", "Ru -2.985 2.114 -2.313", "Ru -0.001 0.000 -4.355", "Ru 1.511 0.000 4.438", "Ru -1.517 0.000 4.437"], "at_the_reference": ["Mg 0.000 0.000 0.000", "Al -1.570 -2.228 -0.026", "Al -1.570 2.228 -0.026", "Al 1.572 -2.228 -0.026", "Al 1.572 2.228 -0.026", "Al -1.571 0.000 -2.239", "Al 1.574 0.000 -2.239", "Al 1.577 0.000 2.243", "Al -1.574 0.000 2.245", "Ru -2.887 0.000 -0.007", "Ru 2.891 0.000 -0.008", "Ru 0.001 -2.057 2.039", "Ru 0.001 2.057 2.039", "Ru 0.002 -2.065 -2.088", "Ru 0.002 2.065 -2.088", "Ru -2.986 -2.112 2.088", "Ru -2.986 2.112 2.088", "Ru 2.988 -2.112 2.087", "Ru 2.988 2.112 2.087", "Ru 0.002 4.219 -0.008", "Ru 0.001 0.000 -4.232", "Ru 0.002 0.000 4.238", "Ru -2.986 -2.112 -2.140", "Ru -2.986 2.112 -2.140", "Ru 2.988 -2.112 -2.140", "Ru 2.988 2.112 -2.140"]}, "notes_on_the_results": {"doubts": ["r²SCAN gave the host's atoms moments of up to 0.4 μB, though it isn't a magnet, and magnetised the fault even without a guest. It tends to overstate metals' magnetism.", "This is the straight path's top. Without a guest, a path that relaxes sideways is 9% lower in r²SCAN."]}, "run_times": ["r²SCAN relaxation of the perfect crystal, in the DFT code (2 atoms): 15 s on 8 vCPUs (AMD EPYC).", "r²SCAN single points of the perfect crystal, in the DFT code (20 atoms): 61 s on 8 vCPUs (AMD EPYC).", "r²SCAN relaxations and single points along a slip, in the DFT code (20 atoms): 681 s on 16 vCPUs (AMD EPYC).", "a search of a guest's sites and forms on the learned potential PET-MAD (120 atoms): 56 s on 16 vCPUs (AMD EPYC).", "r²SCAN runs of the wide cell without a guest, in the DFT code, 2 runs (120 atoms): 96 to 501 s each on 16 vCPUs (AMD EPYC 9R45, Intel Xeon).", "r²SCAN relaxation and single point of a guest at one site, in the DFT code, 5 runs (120 atoms): 1,498 to 6,258 s each on 32 vCPUs (AMD EPYC, Intel Xeon).", "PBEsol search for the perfect crystal's volume, in the DFT code (2 atoms): 6 s on 8 vCPUs (AMD EPYC).", "PBEsol single points on r²SCAN's structures, in the DFT code, 3 runs (120 atoms): 680 to 1,783 s each on 16 vCPUs (Intel Xeon, Intel Xeon 6975P-C).", "RPBE search for the perfect crystal's volume, in the DFT code (2 atoms): 9 s on 8 vCPUs (AMD EPYC).", "RPBE single points on r²SCAN's structures, in the DFT code, 3 runs (120 atoms): 29 to 31 s each on one H100."]}